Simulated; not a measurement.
{"series": "Thermal ALD from Ti(CH3CH(CH3)O)4 and Al(CH3)3 and then H2", "what_changes": "the film or its face", "about": "These values are gathered from the members' own records, and the series may have further members that aren't given here. A pair of members is compared in the methods that have both. The methods disagree on it if two put it in opposite orders, each by more than any stated margin, and it's otherwise too close to tell if one is within that margin. Signs are counted likewise. A percentage is null where the mean size is within the margin. Agreement between methods doesn't show that they're right.", "quantities": [{"quantity": "the lowest temperature at which one dose of the precursor by itself leaves a C atom a nm² in broken ligands, in K", "methods_and_checks": ["Our own mean-field simulations of thermal ALD on one face of the film, every 25 °C from 50 to 650 °C, with rate constants from plane-wave DFT: rev-vdW-DF2's structures and vibrations, and each functional's single points. Doses are 10 Pa of the precursor for 2 s and 100 Pa of each co-reactant for 10 s. optB88-vdW is close kin to rev-vdW-DF2, and RPBE has no dispersion, which can give a molecule a false barrier to landing. The model has only the film's own surface and buries free carbon only where a quantity says so, so it can miss the decomposition that ends a real window. It assumes that by-products never return, so that an uphill cycle can run, that a dose of Si or B limits itself, and that just one layer of a compound film can react in a cycle, and mixes freely. It also assumes that H and a co-reactant's own species don't crowd the precursor's, though in DFT's layers they do. Many windows rest on that, so a note gives rev-vdW-DF2's value with shared crowding where it differs. Each cycle has its own list of steps, whose choice can change a carbon-bearing precursor's growth hundreds of times, and decide whether there is any. A full layer can jam, since a step's products need their whole size in it, which can give a false lack of growth. Growth can be very sensitive to those sizes: making one residue 7% smaller cut one cycle's a hundredfold, and giving fragments that differ only in H their own sizes, in place of one, moved some onsets by over 200 K, in several functionals alike. Growth counts as the film's where it's near its composition, the precursor doesn't go on depositing with its residues, and no one foreign solid stays favoured, with over one atom a nm² of its foreign elements on the face, through all the doses (in unlimited growth, the precursor's) of the last cycle, or of most of the last ones where they swing. One usually is after some dose, so a real film may be impure. Growth doesn't count as self-limited where a longer dose of the precursor, or of a co-reactant with Al or Zn, was found to raise the deposit steeply, to several layers. All four functionals put every checked deposition from a halide, a carbonyl or RuO4 too far uphill, by about half of its enthalpy's mean size, so a lack of growth, or etching, may be false even where they agree. This model missed our pass mark against published processes (70% of each outcome right, and temperatures within 50 K, better than guessing their median and 75% in order). So did an earlier version, whose cases guided its changes. It ran at its own doses, on flat faces, and is fitted to no case, but wasn't built blind to any. Growth counted, self-limited or not, at any temperature that the paper tried, unless one foreign solid stayed favoured. The figures are rev-vdW-DF2's. Its new cases are too few for a pass. Of 6 processes that grew the metal, it grew it in 3, but all of those are just old cases with one more dose. In 6 that grew an oxide or a nitride, it grew no metal, but nothing else either. For 7 precursors, its temperatures of decomposition were a mean 219 K from the published ones (42% of the absolute temperature; +162 K with its sign), or 120 K (23%; +40 K) if their carbon can become graphite, against 85 K for guessing their median. Many of the published ones are only upper bounds, and one is disputed. On the old cases, which are no test of the changes, it grew the metal in 19 of the 24 that did (RPBE in 4, and rev-vdW-DF2 in 2 if every adsorbate crowds every other), and wrongly in 3 of the 11 that didn't. It was off by 78 K (16%; +58 K) in 18 lowest reported temperatures of growth, against 47 K for guessing, and by 267 K (50%; +255 K) in 8 of decomposition, or 126 K (24%; +37 K) with graphite, against 86 K. Temperatures outside 50 to 650 °C count as those ends, and without graphite 9 of the 15 precursors didn't decompose below 650 °C. Most of the processes that grew the metal burn the ligands of Ru, Rh or Ir, and none confirms the model's growth from a chloride, or of a silicide or an aluminide. The model also missed our pass mark on published processes for Co, Cu, Ni, Pt, W and four nitrides, with no silicide or aluminide among them. They were listed beforehand, but the model was then changed after runs on closely related cycles, and a few weren't calculated. In rev-vdW-DF2 it grew the metal in 13 of 15 that did (7 if every adsorbate crowds every other, and 4 in RPBE), though two of those were only a Cu precursor's own decomposition. The count stayed at 13 until more of nitrogen's steps were added, which made it 14, but that came after these results had been seen, so the gain is no test. It grew the metal in just 2 of 12 more that had been set aside as poorer tests. It grew a conducting nitride in 2 of 10 that did, and only from 450 °C. Of 28 that gave an oxide, another nitride or nothing, it wrongly grew the conductor in 11 (4 with that crowding), and nothing in 14. With O₂ or O₃ as the only co-reactant, all 12 processes of Co, Cu, Ni and W really gave oxides, but it gave the metal in 7. It was off by a mean 122 K (23% of the absolute temperature; +89 K with its sign) in 11 lowest reported temperatures of growth, most of all on the nitrides, against 79 K for guessing their median. In 11 temperatures of decomposition, many only bounds and none on Cu or Ni, it was off by 264 K (51%; +264 K), or 135 K (26%; +84 K) with graphite, against 66 K. Those figures count as 650 °C the 2 that didn't grow below that, and the 7 that didn't decompose (1 with graphite)."], "members": [{"member": "Al₃Ti(110)", "note": "None up to 923 K in RPBE. Perhaps lower in rev-vdW-DF2 and optB88-vdW. The precursor's carbon has no sink in the model's main runs, so any that stays shuts the face, and limits the growth by assumption. A lack of deposition by the precursor alone, or a window's upper end, is therefore no sign that it's stable. In the other limit, if its carbon can also become graphite with no barrier, which may be too easy, the precursor alone still stops up to 650 °C in rev-vdW-DF2. Other residues, or fragments that don't reach bare C, can still shut the face, so that is no sign of stability either. Near or below the simulated amounts of C* and O*, DFT's layers rebuild the face or react, so their saturation is unsure, and a real face may go on reacting.", "rev-vdW-DF2": 323.0, "r²SCAN+rVV10": 348.0, "optB88-vdW": 323.0}, {"member": "γ-TiAl(110)", "note": "None up to 923 K in RPBE. With shared crowding, 348 K. The precursor's carbon has no sink in the model's main runs, so any that stays shuts the face, and limits the growth by assumption. A lack of deposition by the precursor alone, or a window's upper end, is therefore no sign that it's stable. In the other limit, if its carbon can also become graphite with no barrier, which may be too easy, the precursor alone still stops up to 650 °C in rev-vdW-DF2. Other residues, or fragments that don't reach bare C, can still shut the face, so that is no sign of stability either. Near or below the simulated amounts of C* and O*, DFT's layers rebuild the face or react, so their saturation is unsure, and a real face may go on reacting.", "rev-vdW-DF2": 498.0, "r²SCAN+rVV10": 573.0, "optB88-vdW": 523.0}], "agreement": {"margin": 25.0, "all methods": {"on_each_member's_sign": {"agree": 2, "disagree": 0}, "on_each_pair's_order": {"agree": 1, "disagree": 0}}, "r²SCAN+rVV10 against rev-vdW-DF2": {"on_each_member's_sign": {"agree": 2, "disagree": 0}, "on_each_pair's_order": {"agree": 1, "disagree": 0}, "mean_difference": 50.0, "mean_absolute_difference_as_percent_of_the_mean_size": 12.2, "mean_absolute_difference_in_changes_between_members_as_percent_of_their_mean_size": 28.6}, "optB88-vdW against rev-vdW-DF2": {"on_each_member's_sign": {"agree": 2, "disagree": 0}, "on_each_pair's_order": {"agree": 1, "disagree": 0}, "mean_difference": 12.5, "mean_absolute_difference_as_percent_of_the_mean_size": 3.0, "mean_absolute_difference_in_changes_between_members_as_percent_of_their_mean_size": 14.3}}}, {"quantity": "the width of the film's window of self-limited growth up to 400 °C, in K (25 for each temperature in it)", "methods_and_checks": ["Our own mean-field simulations of thermal ALD on one face of the film, every 25 °C from 50 to 650 °C, with rate constants from plane-wave DFT: rev-vdW-DF2's structures and vibrations, and each functional's single points. Doses are 10 Pa of the precursor for 2 s and 100 Pa of each co-reactant for 10 s. optB88-vdW is close kin to rev-vdW-DF2, and RPBE has no dispersion, which can give a molecule a false barrier to landing. The model has only the film's own surface and buries free carbon only where a quantity says so, so it can miss the decomposition that ends a real window. It assumes that by-products never return, so that an uphill cycle can run, that a dose of Si or B limits itself, and that just one layer of a compound film can react in a cycle, and mixes freely. It also assumes that H and a co-reactant's own species don't crowd the precursor's, though in DFT's layers they do. Many windows rest on that, so a note gives rev-vdW-DF2's value with shared crowding where it differs. Each cycle has its own list of steps, whose choice can change a carbon-bearing precursor's growth hundreds of times, and decide whether there is any. A full layer can jam, since a step's products need their whole size in it, which can give a false lack of growth. Growth can be very sensitive to those sizes: making one residue 7% smaller cut one cycle's a hundredfold, and giving fragments that differ only in H their own sizes, in place of one, moved some onsets by over 200 K, in several functionals alike. Growth counts as the film's where it's near its composition, the precursor doesn't go on depositing with its residues, and no one foreign solid stays favoured, with over one atom a nm² of its foreign elements on the face, through all the doses (in unlimited growth, the precursor's) of the last cycle, or of most of the last ones where they swing. One usually is after some dose, so a real film may be impure. Growth doesn't count as self-limited where a longer dose of the precursor, or of a co-reactant with Al or Zn, was found to raise the deposit steeply, to several layers. All four functionals put every checked deposition from a halide, a carbonyl or RuO4 too far uphill, by about half of its enthalpy's mean size, so a lack of growth, or etching, may be false even where they agree. This model missed our pass mark against published processes (70% of each outcome right, and temperatures within 50 K, better than guessing their median and 75% in order). So did an earlier version, whose cases guided its changes. It ran at its own doses, on flat faces, and is fitted to no case, but wasn't built blind to any. Growth counted, self-limited or not, at any temperature that the paper tried, unless one foreign solid stayed favoured. The figures are rev-vdW-DF2's. Its new cases are too few for a pass. Of 6 processes that grew the metal, it grew it in 3, but all of those are just old cases with one more dose. In 6 that grew an oxide or a nitride, it grew no metal, but nothing else either. For 7 precursors, its temperatures of decomposition were a mean 219 K from the published ones (42% of the absolute temperature; +162 K with its sign), or 120 K (23%; +40 K) if their carbon can become graphite, against 85 K for guessing their median. Many of the published ones are only upper bounds, and one is disputed. On the old cases, which are no test of the changes, it grew the metal in 19 of the 24 that did (RPBE in 4, and rev-vdW-DF2 in 2 if every adsorbate crowds every other), and wrongly in 3 of the 11 that didn't. It was off by 78 K (16%; +58 K) in 18 lowest reported temperatures of growth, against 47 K for guessing, and by 267 K (50%; +255 K) in 8 of decomposition, or 126 K (24%; +37 K) with graphite, against 86 K. Temperatures outside 50 to 650 °C count as those ends, and without graphite 9 of the 15 precursors didn't decompose below 650 °C. Most of the processes that grew the metal burn the ligands of Ru, Rh or Ir, and none confirms the model's growth from a chloride, or of a silicide or an aluminide. The model also missed our pass mark on published processes for Co, Cu, Ni, Pt, W and four nitrides, with no silicide or aluminide among them. They were listed beforehand, but the model was then changed after runs on closely related cycles, and a few weren't calculated. In rev-vdW-DF2 it grew the metal in 13 of 15 that did (7 if every adsorbate crowds every other, and 4 in RPBE), though two of those were only a Cu precursor's own decomposition. The count stayed at 13 until more of nitrogen's steps were added, which made it 14, but that came after these results had been seen, so the gain is no test. It grew the metal in just 2 of 12 more that had been set aside as poorer tests. It grew a conducting nitride in 2 of 10 that did, and only from 450 °C. Of 28 that gave an oxide, another nitride or nothing, it wrongly grew the conductor in 11 (4 with that crowding), and nothing in 14. With O₂ or O₃ as the only co-reactant, all 12 processes of Co, Cu, Ni and W really gave oxides, but it gave the metal in 7. It was off by a mean 122 K (23% of the absolute temperature; +89 K with its sign) in 11 lowest reported temperatures of growth, most of all on the nitrides, against 79 K for guessing their median. In 11 temperatures of decomposition, many only bounds and none on Cu or Ni, it was off by 264 K (51%; +264 K), or 135 K (26%; +84 K) with graphite, against 66 K. Those figures count as 650 °C the 2 that didn't grow below that, and the 7 that didn't decompose (1 with graphite)."], "members": [{"member": "Al₃Ti(110)", "note": "The precursor's carbon has no sink in the model's main runs, so any that stays shuts the face, and limits the growth by assumption. A lack of deposition by the precursor alone, or a window's upper end, is therefore no sign that it's stable. In the other limit, if its carbon can also become graphite with no barrier, which may be too easy, the precursor alone still stops up to 650 °C in rev-vdW-DF2. Other residues, or fragments that don't reach bare C, can still shut the face, so that is no sign of stability either. Near or below the simulated amounts of C* and O*, DFT's layers rebuild the face or react, so their saturation is unsure, and a real face may go on reacting.", "rev-vdW-DF2": 0.0, "r²SCAN+rVV10": 0.0, "optB88-vdW": 0.0, "RPBE": 0.0}, {"member": "γ-TiAl(110)", "note": "The precursor's carbon has no sink in the model's main runs, so any that stays shuts the face, and limits the growth by assumption. A lack of deposition by the precursor alone, or a window's upper end, is therefore no sign that it's stable. In the other limit, if its carbon can also become graphite with no barrier, which may be too easy, the precursor alone still stops up to 650 °C in rev-vdW-DF2. Other residues, or fragments that don't reach bare C, can still shut the face, so that is no sign of stability either. Near or below the simulated amounts of C* and O*, DFT's layers rebuild the face or react, so their saturation is unsure, and a real face may go on reacting.", "rev-vdW-DF2": 0.0, "r²SCAN+rVV10": 0.0, "optB88-vdW": 0.0, "RPBE": 0.0}], "agreement": {"margin": 25.0, "all methods but RPBE": {"on_each_member's_sign": {"agree": 0, "disagree": 0, "too_close_to_tell": 2}, "on_each_pair's_order": {"agree": 0, "disagree": 0, "too_close_to_tell": 1}}, "all methods": {"on_each_member's_sign": {"agree": 0, "disagree": 0, "too_close_to_tell": 2}, "on_each_pair's_order": {"agree": 0, "disagree": 0, "too_close_to_tell": 1}}, "r²SCAN+rVV10 against rev-vdW-DF2": {"on_each_member's_sign": {"agree": 0, "disagree": 0, "too_close_to_tell": 2}, "on_each_pair's_order": {"agree": 0, "disagree": 0, "too_close_to_tell": 1}, "mean_difference": 0.0, "mean_absolute_difference_as_percent_of_the_mean_size": null, "mean_absolute_difference_in_changes_between_members_as_percent_of_their_mean_size": null}, "optB88-vdW against rev-vdW-DF2": {"on_each_member's_sign": {"agree": 0, "disagree": 0, "too_close_to_tell": 2}, "on_each_pair's_order": {"agree": 0, "disagree": 0, "too_close_to_tell": 1}, "mean_difference": 0.0, "mean_absolute_difference_as_percent_of_the_mean_size": null, "mean_absolute_difference_in_changes_between_members_as_percent_of_their_mean_size": null}, "RPBE against rev-vdW-DF2": {"on_each_member's_sign": {"agree": 0, "disagree": 0, "too_close_to_tell": 2}, "on_each_pair's_order": {"agree": 0, "disagree": 0, "too_close_to_tell": 1}, "mean_difference": 0.0, "mean_absolute_difference_as_percent_of_the_mean_size": null, "mean_absolute_difference_in_changes_between_members_as_percent_of_their_mean_size": null}}}]}